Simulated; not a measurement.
{"series": "Local modes of N_O–N_O in Hf₀.₅Zr₀.₅O₂ in hafnia's polar orthorhombic form, with Hf and Zr in alternate (001) planes, by charge", "what_changes": "the charge", "about": "These values are gathered from the members' own records, and the series may have further members that aren't given here. A pair of members is compared in the methods that have both. The methods disagree on it if two put it in opposite orders, each by more than any stated margin, and it's otherwise too close to tell if one is within that margin. Signs are counted likewise. A percentage is null where the mean size is within the margin. Agreement between methods doesn't show that they're right.", "quantities": [{"quantity": "the harmonic wavenumber of the highest local vibrational mode of the defect's light atoms and their neighbours, in cm⁻¹", "methods_and_checks": ["Plane-wave PAW DFT in VASP, by finite displacements, in cells of 64 to 224 sites. Each method relaxes the defect itself, on one fixed lattice. A mode counts as local only outside the host's phonon bands, so a defect with none may still vibrate faster than one whose mode lies in a gap between them. Another method's value is for the mode that is highest in r²SCAN, though it may not be that method's own highest. It's r²SCAN's value times their ratio, which may be from a smaller cell or fewer k-points. A small v is a vacancy. For modes of heavier atoms, r²SCAN passed a check against 45 measured lines in semiconductors, with none in an oxide. It found no mode for one. Its harmonic values of the rest were 2.0% off on average and 9% at worst, and its changes between defects in one host were 8% off, with the right sign in 269 of the 270 that were over 3%. HSE06 was about 2% off, and PBEsol and RPBE 3 to 4% too low."], "members": [{"member": "+3", "note": "In r²SCAN it lies 145% above the host's phonon bands. The light atom with the largest share is N (52%), which is nearest to N at 1.17 Å and Hf at 2.25 Å.", "r²SCAN": 1924.0, "HSE06": 2037.0, "PBEsol": 1881.0, "RPBE": 1848.0}, {"member": "+4", "note": "In r²SCAN it lies 181% above the host's phonon bands. The light atom with the largest share is N (51%), which is nearest to N at 1.12 Å and Hf at 2.37 Å.", "r²SCAN": 2203.0, "HSE06": 2346.0, "PBEsol": 2114.0, "RPBE": 2110.0}], "agreement": {"margin": 10.0, "all methods": {"on_each_member's_sign": {"agree": 2, "disagree": 0}, "on_each_pair's_order": {"agree": 1, "disagree": 0}}, "HSE06 against r²SCAN": {"on_each_member's_sign": {"agree": 2, "disagree": 0}, "on_each_pair's_order": {"agree": 1, "disagree": 0}, "mean_difference": 128.0, "mean_absolute_difference_as_percent_of_the_mean_size": 6.2, "mean_absolute_difference_in_changes_between_members_as_percent_of_their_mean_size": 10.8}, "PBEsol against r²SCAN": {"on_each_member's_sign": {"agree": 2, "disagree": 0}, "on_each_pair's_order": {"agree": 1, "disagree": 0}, "mean_difference": -66.0, "mean_absolute_difference_as_percent_of_the_mean_size": 3.2, "mean_absolute_difference_in_changes_between_members_as_percent_of_their_mean_size": 16.5}, "RPBE against r²SCAN": {"on_each_member's_sign": {"agree": 2, "disagree": 0}, "on_each_pair's_order": {"agree": 1, "disagree": 0}, "mean_difference": -84.5, "mean_absolute_difference_as_percent_of_the_mean_size": 4.1, "mean_absolute_difference_in_changes_between_members_as_percent_of_their_mean_size": 6.1}}}]}